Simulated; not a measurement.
{"material": "Fd-3m MgAl₂O₄(111) on Pna2₁ MgGeN₂(010)", "family": "junctions of semiconductors and insulators", "design": {"substrate": "MgGeN2", "film": "MgAl2O4", "fit": 1}, "method": "One abrupt interface between two stoichiometric slabs in vacuum, at 0 K, with the film strained to the substrate. Indices are on the axes of each space group's standard setting. Each crystal was relaxed beforehand in r²SCAN+rVV10 in VASP. The learned potential PET-MAD ranked its faces and endings, and with D3 chose the arrangement, and but for magnetic metals and some other magnets set the film's thinning and inner displacements and each slab's far face, which DFT holds as they are. r²SCAN+rVV10 in our DFT code (PAW, 480 eV, dipole correction) relaxed up to 6 Å on each side of the interface, and the same atoms of each slab alone, for up to three pairs of endings. The values are those of the pair with the highest work of separation less the cost of its two cuts, which is the potential's less what the bare slabs gain in DFT. Band edges are those of the unstrained bulk crystals in HSE06, plus any spin–orbit shift from r²SCAN in VASP, lined up by the atoms' potentials in each slab's middle, and followed to the interface along any field there.", "check_against_measurements": {"summary": "The valence offsets were compared with published measurements on 103 pairs, whatever face was measured, and the conduction offsets on 40, many of them derived from measured gaps. They were 0.91 and 0.93 eV off (root mean square). Half of the valence offsets were within 0.38 eV, but 19 missed by over 1 eV, and the worst by 3.9 eV. Sorted afterwards, those with a face that is said to be made neutral by a partly filled plane, or with a warning of a field, did no better than predicting no change, and those with a gap of over 6 eV were about 1.2 eV off. The work and the dipole are unchecked. About a fifth of the library was added after this comparison: most of its magnets, ordered alloys and semimetals, every crystal of over 24 atoms, and those with Pr, Nd or a noble gas.", "properties": {"valence offset": {"bar": "missed, with a mean error in a change of 0.92 eV, against a bar of 0.35 and 1.76 for predicting no change", "least_change_taken_as_resolved": "0.95 eV"}, "conduction offset": {"bar": "missed, with a mean error in a change of 0.70 eV, against a bar of 0.35 and 1.42 for predicting no change", "least_change_taken_as_resolved": "0.95 eV"}}}, "known_limit": "Our DFT code often warns that a k-mesh, which is shifted off Γ, lacks the crystal's symmetry. For 107 bulk crystals with that warning, the HSE06 gaps were within 0.1 eV of VASP's. Its effect on the slabs is untested.", "warnings": ["Nothing tests how far the two crystals would react in time, or whether this interface could be grown. Other faces, endings or oxygen contents can give very different values."], "caution": "Some of these results are doubtful; see the notes after them.", "substrate": {"formula": "MgGeN2", "space_group": "Pna2_1", "lattice_lengths_A": [5.491, 6.593, 5.162], "face": "(010)", "cells_in_the_ending": 1, "outer_planes_before_relaxing": "MgGeN₂, MgGeN₂ at 1.8 Å", "on_the_relaxed_bare_face": "each element's outermost atom lies at a depth of 0.0 Å for N, 0.1 Å for Mg and 0.4 Å for Ge", "hse06_gap_eV": 4.17, "r2scan_rvv10_gap_without_spin_orbit_coupling_eV": 3.33, "spin_orbit_coupling_included": true, "bare_ionisation_energy_eV": 6.5, "bare_electron_affinity_eV": 2.33}, "film": {"formula": "MgAl2O4", "space_group": "Fd-3m", "lattice_lengths_A": [8.062, 8.062, 8.062], "face": "(111)", "cells_in_the_ending": 2, "outer_planes_before_relaxing": "Al, Mg₂ at 0.6 Å, O₈ at 1.3 Å, Al₆ at 2.3 Å", "on_the_relaxed_bare_face": "each element's outermost atom lies at a depth of 0.0 Å for O, 0.6 Å for Al and 0.8 Å for Mg", "note": "The lattice lengths are the unstrained crystal's, and the bare levels the strained film's.", "hse06_gap_eV": 7.27, "r2scan_rvv10_gap_without_spin_orbit_coupling_eV": 6.22, "spin_orbit_coupling_included": false, "bare_ionisation_energy_eV": 6.75, "bare_electron_affinity_eV": -0.52}, "fit": "2 cells of MgAl₂O₄(111) on 2 of MgGeN₂(010), with [1-10] along [100], in 56.7 Å² and 208 atoms; the film is strained by +4.6% and −3.7% in the plane and −0.1% along its normal", "values": {"valence_offset_eV": -1.16, "conduction_offset_eV": 1.94, "work_of_separation_J_per_m2": 2.31, "shortest_distance_across_A": 1.83, "interface_dipole_eV": -0.92, "alignment": "straddling (type I), with the lower conduction edge in MgGeN₂ and the higher valence edge in MgGeN₂"}, "standard_errors": {"work_of_separation_J_per_m2": 0.08, "valence_offset_eV": 0.07, "conduction_offset_eV": 0.07, "interface_dipole_eV": 0.08, "shortest_distance_across_A": 0.02}, "definitions": {"valence_offset_eV": "The film's valence edge less the substrate's.", "conduction_offset_eV": "The film's conduction edge less the substrate's.", "work_of_separation_J_per_m2": "The energy to part the interface into two relaxed slabs, with the film still strained.", "shortest_distance_across_A": "The shortest distance between an atom of the substrate and one of the film.", "interface_dipole_eV": "How far joining raises the film's levels against the substrate's, from where a common vacuum level puts them.", "standard_errors": "Rough allowances for tied endings, a field in a slab, charge in r²SCAN's bands or a semimetal's gap on the k-mesh. They aren't statistical, and leave out the method's own error."}, "search": ["the learned potential PET-MAD, with D3's dispersion, relaxed 32 placings of 2 pairs of endings, and has a work of separation of 2.40 J/m² for this one", "MgGeN₂ ends, before relaxing and in one cell of its face, in MgGeN₂, MgGeN₂ at 1.8 Å", "MgAl₂O₄(111) is made neutral by a partly filled outer plane, and ends, before relaxing and in 2 cells of its face, in Al, Mg₂ at 0.6 Å, O₈ at 1.3 Å, Al₆ at 2.3 Å"], "other_endings": ["in the same DFT with MgGeN₂ ending in another arrangement of the same planes, which ranks 0.06 J/m² behind: valence offset −1.21 eV, conduction offset +1.90 eV, dipole −0.99 eV and work of separation 2.15 J/m², with a bare ionisation energy of 6.53 eV for MgGeN₂ and Al–N nearest across (its joined cell's furthest atom, of Mg, moved 1.00 Å; less sure, for a field in a slab, states deep in a bare slab's gap and a rearranged bare slab)", "another pair of endings ties with the first, in this ranking or in the potential's alone, so its values could have come first"], "bonding": "shortest distance across 1.83 Å (Al–N, the film's atom first); contacts within 1.17 times their covalent radii and 0.7 Å of both atoms' shortest: Al–N 1.8 per nm² at 1.83 Å, O–Mg 7.1 per nm² at 2.02–2.09 Å, Mg–N 3.5 per nm² at 2.15–2.21 Å, Mg–Ge 1.8 per nm² at 2.87 Å", "structure": {"cell_A": [[0.0, 5.491, 0.0], [-10.324, 0.0, 0.0], [0.0, 0.0, 51.2]], "symbols": "N Mg Ge N N Ge Mg N N Mg Ge N N Ge Mg N N Mg Ge N N Ge Mg N N Mg Ge N N Ge Mg N N Mg Ge N N Ge Mg N N Mg Ge N N Ge Mg N N Mg Ge N N Ge Mg N N Mg Ge N N Ge Mg N N Mg Ge N N Ge Mg N N Mg Ge N N Ge Mg N N Mg Ge N N Ge Mg N N Mg Ge N N Ge Mg N Al Mg Mg O O O O O O O O Al Al Al Al Al Al O O O O O O O O Mg Mg Al Al Mg Mg O O O O O O O O Al Al Al Al Al Al O O O O O O O O Mg Mg Al Al Mg Mg O O O O O O O O Al Al Al Al Al Al O O O O O O O O Mg Mg Al Al Mg Mg O O O O O O O O Al Al Al Al Al Al O O O O O O O O Mg Mg Al", "substrate_atoms": 96, "positions_from_the_learned_potential_A": [[-4.5, 3.07, 6.56], [-0.06, 4.94, 6.71], [-2.83, 3.32, 6.97], [-2.07, 4.95, 6.84], [-2.08, 2.19, 8.21], [-2.63, 0.42, 8.32], [-0.02, 2.27, 8.3], [-4.48, 0.33, 8.44], [-1.9, 5.18, 9.86], [-2.58, 3.22, 10.0], [-0.04, 5.09, 9.99], [-4.68, 3.3, 10.1], [-4.67, 0.55, 11.51], [-0.04, 2.34, 11.62], [-2.58, 0.47, 11.64], [-1.9, 2.42, 11.75], [-4.48, 3.08, 13.16], [-0.0, 5.02, 13.27], [-2.62, 3.15, 13.28], [-2.09, 4.94, 13.4], [-2.09, 2.2, 14.81], [-2.62, 0.4, 14.92], [-0.0, 2.28, 14.94], [-4.48, 0.33, 15.04], [-1.9, 5.16, 16.46], [-2.58, 3.21, 16.56], [-0.04, 5.09, 16.58], [-4.67, 3.3, 16.7], [-4.67, 0.55, 18.1], [-0.04, 2.34, 18.22], [-2.58, 0.47, 18.23], [-1.9, 2.42, 18.34], [-4.48, 3.08, 19.75], [-0.0, 5.02, 19.86], [-2.62, 3.15, 19.88], [-2.12, 4.95, 19.98], [-2.15, 2.2, 21.43], [-2.63, 0.38, 21.54], [-0.06, 2.21, 21.44], [-4.5, 0.34, 21.7], [-1.91, 5.11, 23.01], [-2.59, 3.23, 23.32], [-0.11, 4.96, 23.1], [-4.68, 3.37, 23.36], [-4.76, 0.66, 24.83], [-0.24, 1.99, 24.39], [-2.61, 0.97, 26.21], [-1.75, 2.52, 25.07], [-9.66, 3.07, 6.56], [-5.22, 4.94, 6.71], [-8.0, 3.32, 6.97], [-7.23, 4.95, 6.84], [-7.24, 2.19, 8.21], [-7.79, 0.42, 8.32], [-5.18, 2.27, 8.3], [-9.64, 0.33, 8.44], [-7.06, 5.18, 9.86], [-7.74, 3.22, 10.0], [-5.2, 5.09, 9.99], [-9.85, 3.3, 10.1], [-9.84, 0.55, 11.51], [-5.2, 2.34, 11.62], [-7.74, 0.47, 11.64], [-7.06, 2.42, 11.75], [-9.64, 3.08, 13.16], [-5.16, 5.02, 13.27], [-7.78, 3.15, 13.28], [-7.25, 4.94, 13.4], [-7.25, 2.2, 14.81], [-7.78, 0.4, 14.92], [-5.16, 2.28, 14.94], [-9.64, 0.33, 15.04], [-7.06, 5.16, 16.46], [-7.74, 3.21, 16.56], [-5.2, 5.09, 16.58], [-9.84, 3.3, 16.7], [-9.84, 0.55, 18.1], [-5.2, 2.34, 18.22], [-7.74, 0.47, 18.23], [-7.06, 2.42, 18.34], [-9.64, 3.08, 19.75], [-5.16, 5.02, 19.86], [-7.78, 3.15, 19.88], [-7.25, 4.93, 20.01], [-7.23, 2.19, 21.39], [-7.78, 0.4, 21.53], [-5.12, 2.29, 21.5], [-9.63, 0.28, 21.62], [-7.07, 5.17, 23.1], [-7.82, 3.23, 23.07], [-5.22, 5.16, 23.25], [-9.84, 3.18, 23.19], [-9.86, 0.37, 24.61], [-5.47, 2.27, 24.5], [-7.89, 0.39, 24.92], [-7.22, 2.41, 24.87], [-9.81, 0.72, 44.64], [-6.38, 0.71, 44.29], [-1.42, 3.47, 44.1], [-5.49, 2.12, 43.58], [-8.26, 0.72, 43.88], [-5.49, 4.8, 43.58], [-0.27, 4.92, 43.85], [-3.16, 3.46, 43.66], [-0.27, 2.01, 43.86], [-2.88, 0.71, 43.58], [-8.06, 3.46, 43.55], [-8.8, 2.15, 42.54], [-1.32, 0.72, 42.62], [-8.8, 4.78, 42.54], [-3.87, 4.83, 42.75], [-6.3, 3.46, 42.7], [-3.87, 2.09, 42.75], [-9.73, 0.72, 41.77], [-4.66, 3.46, 41.63], [-7.29, 4.74, 41.47], [-4.29, 0.72, 41.45], [-7.28, 2.19, 41.47], [-2.01, 1.97, 41.5], [-9.53, 3.46, 41.45], [-2.01, 4.95, 41.5], [-6.15, 0.72, 40.91], [-1.07, 3.46, 40.83], [-2.78, 0.72, 40.32], [-7.9, 3.46, 40.25], [-9.68, 0.72, 39.76], [-4.49, 3.46, 39.74], [-8.62, 2.21, 39.04], [-1.21, 0.72, 39.07], [-8.62, 4.71, 39.04], [-3.46, 4.96, 39.04], [-6.37, 3.46, 39.07], [-3.46, 1.97, 39.04], [-6.12, 0.72, 38.93], [-0.96, 3.46, 38.93], [-1.85, 2.09, 37.95], [-4.43, 0.72, 37.95], [-1.85, 4.83, 37.95], [-7.01, 4.83, 37.95], [-9.59, 3.46, 37.95], [-7.01, 2.09, 37.95], [-2.74, 0.72, 36.97], [-7.9, 3.46, 36.97], [-0.23, 4.71, 36.86], [-7.65, 0.72, 36.83], [-0.23, 2.21, 36.86], [-5.4, 1.97, 36.86], [-2.49, 3.46, 36.83], [-5.39, 4.96, 36.86], [-9.53, 0.72, 36.22], [-4.37, 3.46, 36.22], [-6.15, 0.72, 35.63], [-0.99, 3.46, 35.63], [-2.77, 0.72, 35.04], [-7.93, 3.46, 35.04], [-1.74, 2.21, 34.39], [-4.65, 0.72, 34.42], [-1.74, 4.71, 34.39], [-6.9, 4.96, 34.39], [-9.81, 3.46, 34.42], [-6.9, 1.97, 34.39], [-9.56, 0.72, 34.28], [-4.4, 3.46, 34.28], [-5.29, 2.09, 33.3], [-7.87, 0.72, 33.3], [-5.29, 4.83, 33.3], [-0.13, 4.83, 33.3], [-2.71, 3.46, 33.3], [-0.13, 2.09, 33.3], [-6.18, 0.72, 32.32], [-1.02, 3.46, 32.32], [-3.68, 4.71, 32.21], [-0.77, 0.72, 32.18], [-3.67, 2.21, 32.21], [-8.84, 1.97, 32.21], [-5.93, 3.46, 32.18], [-8.83, 4.96, 32.21], [-2.64, 0.71, 31.57], [-7.8, 3.46, 31.5], [-9.56, 0.71, 30.99], [-4.36, 3.46, 31.0], [-6.13, 0.65, 30.41], [-1.0, 3.43, 30.37], [-5.05, 2.13, 29.85], [-7.98, 0.69, 29.75], [-5.16, 4.66, 29.73], [-10.26, 4.93, 29.74], [-2.87, 3.48, 29.83], [-10.18, 1.99, 29.78], [-2.53, 0.67, 29.66], [-7.71, 3.53, 29.46], [-8.66, 2.04, 28.65], [-0.88, 0.74, 28.59], [-8.79, 4.84, 28.63], [-3.38, 4.82, 28.57], [-5.86, 3.28, 28.74], [-3.38, 2.09, 28.69], [-9.49, 0.72, 27.69], [-4.34, 3.45, 27.71], [-7.16, 4.9, 26.54], [-4.05, 0.75, 27.63], [-6.83, 2.17, 27.61], [-1.76, 2.11, 27.79], [-9.2, 3.4, 27.38], [-1.79, 5.01, 27.49], [-5.71, 0.61, 26.81], [-0.92, 3.49, 26.77], [-7.64, 3.25, 26.44]], "relaxed_positions_A": [[-4.5, 3.07, 6.56], [-0.06, 4.94, 6.71], [-2.83, 3.32, 6.97], [-2.07, 4.95, 6.84], [-2.08, 2.19, 8.21], [-2.63, 0.42, 8.32], [-0.02, 2.27, 8.3], [-4.48, 0.33, 8.44], [-1.9, 5.18, 9.86], [-2.58, 3.22, 10.0], [-0.04, 5.09, 9.99], [-4.68, 3.3, 10.1], [-4.67, 0.55, 11.51], [-0.04, 2.34, 11.62], [-2.58, 0.47, 11.64], [-1.9, 2.42, 11.75], [-4.48, 3.08, 13.16], [-0.0, 5.02, 13.27], [-2.62, 3.15, 13.28], [-2.09, 4.94, 13.4], [-2.09, 2.2, 14.81], [-2.62, 0.4, 14.92], [-0.0, 2.28, 14.94], [-4.48, 0.33, 15.04], [-1.9, 5.16, 16.46], [-2.58, 3.21, 16.56], [-0.04, 5.09, 16.58], [-4.67, 3.3, 16.7], [-4.67, 0.55, 18.1], [-0.04, 2.34, 18.22], [-2.58, 0.47, 18.23], [-1.9, 2.42, 18.34], [-4.48, 3.08, 19.75], [-0.0, 5.02, 19.86], [-2.62, 3.15, 19.88], [-2.12, 4.95, 19.98], [-2.15, 2.2, 21.43], [-2.63, 0.39, 21.54], [-0.06, 2.21, 21.45], [-4.5, 0.34, 21.69], [-1.91, 5.1, 22.99], [-2.6, 3.22, 23.34], [-0.1, 4.97, 23.1], [-4.68, 3.38, 23.37], [-4.78, 0.66, 24.83], [-0.23, 2.0, 24.4], [-2.57, 0.97, 26.27], [-1.74, 2.51, 25.09], [-9.66, 3.07, 6.56], [-5.22, 4.94, 6.71], [-8.0, 3.32, 6.97], [-7.23, 4.95, 6.84], [-7.24, 2.19, 8.21], [-7.79, 0.42, 8.32], [-5.18, 2.27, 8.3], [-9.64, 0.33, 8.44], [-7.06, 5.18, 9.86], [-7.74, 3.22, 10.0], [-5.2, 5.09, 9.99], [-9.85, 3.3, 10.1], [-9.84, 0.55, 11.51], [-5.2, 2.34, 11.62], [-7.74, 0.47, 11.64], [-7.06, 2.42, 11.75], [-9.64, 3.08, 13.16], [-5.16, 5.02, 13.27], [-7.78, 3.15, 13.28], [-7.25, 4.94, 13.4], [-7.25, 2.2, 14.81], [-7.78, 0.4, 14.92], [-5.16, 2.28, 14.94], [-9.64, 0.33, 15.04], [-7.06, 5.16, 16.46], [-7.74, 3.21, 16.56], [-5.2, 5.09, 16.58], [-9.84, 3.3, 16.7], [-9.84, 0.55, 18.1], [-5.2, 2.34, 18.22], [-7.74, 0.47, 18.23], [-7.06, 2.42, 18.34], [-9.64, 3.08, 19.75], [-5.16, 5.02, 19.86], [-7.78, 3.15, 19.88], [-7.25, 4.94, 20.01], [-7.23, 2.19, 21.39], [-7.78, 0.4, 21.53], [-5.13, 2.3, 21.51], [-9.63, 0.29, 21.61], [-7.08, 5.17, 23.09], [-7.81, 3.23, 23.08], [-5.22, 5.17, 23.26], [-9.83, 3.19, 23.2], [-9.84, 0.38, 24.59], [-5.46, 2.29, 24.53], [-7.88, 0.38, 24.94], [-7.22, 2.41, 24.88], [-9.79, 0.7, 44.68], [-6.36, 0.7, 44.33], [-1.41, 3.45, 44.13], [-5.48, 2.11, 43.61], [-8.25, 0.7, 43.91], [-5.48, 4.78, 43.61], [-0.26, 4.91, 43.89], [-3.15, 3.45, 43.7], [-0.26, 1.99, 43.9], [-2.87, 0.7, 43.61], [-8.05, 3.45, 43.58], [-8.78, 2.13, 42.58], [-1.31, 0.7, 42.65], [-8.79, 4.77, 42.58], [-3.86, 4.82, 42.79], [-6.28, 3.45, 42.74], [-3.85, 2.07, 42.79], [-9.72, 0.71, 41.81], [-4.64, 3.45, 41.67], [-7.27, 4.72, 41.51], [-4.27, 0.7, 41.49], [-7.27, 2.18, 41.51], [-2.0, 1.96, 41.53], [-9.52, 3.45, 41.49], [-1.99, 4.94, 41.53], [-6.13, 0.7, 40.95], [-1.05, 3.45, 40.87], [-2.77, 0.7, 40.36], [-7.89, 3.45, 40.29], [-9.66, 0.7, 39.79], [-4.48, 3.45, 39.77], [-8.61, 2.2, 39.08], [-1.2, 0.7, 39.11], [-8.61, 4.7, 39.08], [-3.45, 4.94, 39.08], [-6.36, 3.45, 39.11], [-3.45, 1.95, 39.08], [-6.11, 0.7, 38.97], [-0.95, 3.45, 38.97], [-1.84, 2.08, 37.99], [-4.42, 0.7, 37.99], [-1.84, 4.82, 37.99], [-7.0, 4.82, 37.99], [-9.58, 3.45, 37.99], [-7.0, 2.08, 37.99], [-2.72, 0.7, 37.01], [-7.89, 3.45, 37.01], [-0.22, 4.7, 36.9], [-7.64, 0.7, 36.87], [-0.22, 2.2, 36.9], [-5.38, 1.95, 36.9], [-2.47, 3.45, 36.87], [-5.38, 4.94, 36.9], [-9.52, 0.7, 36.25], [-4.36, 3.45, 36.25], [-6.14, 0.7, 35.66], [-0.98, 3.45, 35.66], [-2.76, 0.7, 35.07], [-7.92, 3.45, 35.07], [-1.73, 2.2, 34.43], [-4.64, 0.7, 34.46], [-1.73, 4.7, 34.43], [-6.89, 4.94, 34.43], [-9.8, 3.45, 34.46], [-6.89, 1.95, 34.43], [-9.55, 0.7, 34.32], [-4.39, 3.45, 34.32], [-5.28, 2.08, 33.34], [-7.86, 0.7, 33.34], [-5.28, 4.82, 33.34], [-0.12, 4.82, 33.34], [-2.7, 3.45, 33.34], [-0.11, 2.08, 33.34], [-6.16, 0.7, 32.36], [-1.0, 3.45, 32.36], [-3.66, 4.7, 32.25], [-0.75, 0.7, 32.22], [-3.66, 2.2, 32.25], [-8.83, 1.95, 32.25], [-5.91, 3.45, 32.22], [-8.82, 4.94, 32.25], [-2.62, 0.7, 31.61], [-7.79, 3.45, 31.54], [-9.55, 0.7, 31.03], [-4.35, 3.45, 31.03], [-6.12, 0.64, 30.44], [-0.99, 3.42, 30.41], [-5.03, 2.12, 29.87], [-7.97, 0.67, 29.78], [-5.14, 4.65, 29.75], [-10.26, 4.92, 29.77], [-2.86, 3.47, 29.86], [-10.18, 1.97, 29.81], [-2.53, 0.66, 29.69], [-7.7, 3.52, 29.49], [-8.65, 2.02, 28.68], [-0.86, 0.73, 28.63], [-8.79, 4.83, 28.67], [-3.38, 4.81, 28.61], [-5.85, 3.26, 28.77], [-3.37, 2.07, 28.72], [-9.48, 0.7, 27.71], [-4.33, 3.43, 27.72], [-7.14, 4.88, 26.54], [-4.04, 0.74, 27.65], [-6.82, 2.15, 27.63], [-1.75, 2.09, 27.81], [-9.19, 3.39, 27.41], [-1.78, 4.99, 27.53], [-5.7, 0.59, 26.83], [-0.9, 3.48, 26.81], [-7.64, 3.23, 26.46]], "largest_force_eV_per_A": 0.017}, "notes_on_the_results": {"warnings": ["The slab of MgAl₂O₄ carries a field, by which its levels are put 0.44 eV lower at the interface than in its middle. The values are less sure for that.", "Alone, the slab of MgAl₂O₄ has states deep in its gap, as a face that isn't fully reconstructed does. Its bare levels, the dipole and the work may therefore be far from a real surface's, and so may the line-up where the crystals hardly bond.", "The joined cell has rearranged, moving an atom of Mg in MgGeN₂ by 1.5 Å, and another search could end elsewhere.", "Alone, the slab of MgAl₂O₄ has rearranged, moving an atom of O by 1.6 Å, much as in the joined cell. Its bare levels are that slab's, and the work is measured against it."]}, "run_times": ["structure search with the learned potential PET-MAD and D3 (208 atoms): 724 s on 16 vCPUs (AMD EPYC).", "r²SCAN+rVV10 potentials and edges of a bulk crystal in our DFT code, 2 runs (14 to 16 atoms): 4 to 9 s each on 16 vCPUs (AMD EPYC).", "HSE06 band edges of a bulk crystal in our DFT code, 2 runs (14 to 16 atoms): 11 to 14 s each on 16 vCPUs (AMD EPYC, Intel Xeon).", "r²SCAN+rVV10 relaxation of a slab in our DFT code, 5 runs (96 to 208 atoms): 68 to 572 s each on 16 vCPUs (AMD EPYC, Intel Xeon).", "r²SCAN+rVV10 single point of a slab in our DFT code, 5 runs (96 to 208 atoms): 32 to 288 s each on 16 vCPUs (Intel Xeon)."]}